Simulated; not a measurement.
{"material": "C2/m TaAs₂(10-1) on I4₁/amd HfSiO₄(101)", "family": "metals on semiconductors and insulators", "design": {"substrate": "HfSiO4", "film": "TaAs2", "fit": 1}, "method": "One abrupt interface between two stoichiometric slabs in vacuum, at 0 K, with the film strained to the substrate. Indices are on the axes of each space group's standard setting. Each crystal was relaxed beforehand in r²SCAN+rVV10 in VASP. The learned potential PET-MAD ranked its faces and endings, and with D3 chose the arrangement, and but for magnetic metals and some other magnets set the film's thinning and inner displacements and each slab's far face, which DFT holds as they are. r²SCAN+rVV10 in our DFT code (PAW, 480 eV, dipole correction) relaxed up to 6 Å on each side of the interface, and the same atoms of each slab alone, for up to three pairs of endings. The values are those of the pair with the highest work of separation less the cost of its two cuts, which is the potential's less what the bare slabs gain in DFT. Band edges are those of the unstrained bulk crystals in HSE06, plus any spin–orbit shift from r²SCAN in VASP, lined up by the atoms' potentials in each slab's middle, and followed to the interface along any field there.", "check_against_measurements": {"summary": "The barriers were compared with published measurements on 249 pairs, whatever face was measured and with a pair's two barriers related by its measured gap, and were 0.45 eV off for electrons and 0.53 for holes (root mean square), with the largest misses on wide gaps. Their differences between two substrates under one metal beat predicting none, though for electrons only narrowly without the gaps of over 5 eV, but those between two metals on one substrate didn't: they were 0.44 eV off against 0.38, though 70% of those measured at 0.2 eV or more had the right sign. The works were compared with those of 62 pairs, mostly from liquid drops on ceramics or glass and then raised by 28% (the median by which the solid metals' calculated surface energies exceed their liquids' measured surface tensions), and were 0.76 J/m² too high on average, most of all on nitrides, SiC and diamond, and their differences were worse than predicting none (1.04 against 0.54 J/m²). The dipole is unchecked. Where two metals' barriers were calculated to differ by 0.65 eV or more, the measured difference was typically a third of that, so a ranking of metals is the calculation's, and may not hold in real contacts. The 25 electron barriers that were calculated at 0.6 eV or less, with 1.5 eV or more for holes, were 0.5 eV too low on average. About a fifth of the library was added after this comparison: most of its magnets, ordered alloys and semimetals, every crystal of over 24 atoms, and those with Pr, Nd or a noble gas. Eleven electron barriers with those metals, seven of them Cr's, were then 0.77 eV off, or 0.43 without Cr on BN, which was 2.2 eV too low. Three more were stopped unfinished.", "properties": {"electron barrier": {"bar": "missed, with an error in a change of substrate of 0.63 eV, against a bar of 0.40 and 1.31 for predicting no change", "least_change_taken_as_resolved": "0.65 eV"}, "hole barrier": {"bar": "missed, with an error in a change of substrate of 0.80 eV, against a bar of 0.40 and 1.71 for predicting no change", "least_change_taken_as_resolved": "0.8 eV"}}, "failed": {"a barrier's change between two metals on one substrate": "an error of 0.44 eV, against a bar of 0.40 and 0.38 for predicting no change", "work of separation": "an error in a change of 1.04 J/m², against a bar of 0.45 and 0.54 for predicting no change"}}, "known_limit": "Against measurements of liquid metals on crystals with a gap, this method's works of separation did worse than predicting no change. They are those of ideal, clean faces, and can be many times the measured ones, above all on diamond, SiC and nitrides.", "warnings": ["Nothing tests how far the two crystals would react in time, or whether this interface could be grown. Other faces, endings or oxygen contents can give very different values."], "caution": "Some of these results are doubtful; see the notes after them.", "substrate": {"formula": "HfSiO4", "space_group": "I4_1/amd", "lattice_lengths_A": [6.557, 6.557, 5.963], "face": "(101)", "cells_in_the_ending": 1, "outer_planes_before_relaxing": "Hf, O₃ at 0.4 Å, SiO at 1.1 Å, SiO at 2.2 Å", "on_the_relaxed_bare_face": "each element's outermost atom lies at a depth of 0.0 Å for O, 0.2 Å for Hf and 0.8 Å for Si", "hse06_gap_eV": 7.29, "r2scan_rvv10_gap_without_spin_orbit_coupling_eV": 6.06, "spin_orbit_coupling_included": true, "bare_ionisation_energy_eV": 7.26, "bare_electron_affinity_eV": -0.03}, "film": {"formula": "TaAs2", "space_group": "C2/m", "lattice_lengths_A": [9.348, 3.406, 7.78], "face": "(10-1)", "cells_in_the_ending": 1, "outer_planes_before_relaxing": "As, As at 0.6 Å, Ta at 1.2 Å, Ta at 1.7 Å", "on_the_relaxed_bare_face": "each element's outermost atom lies at a depth of 0.0 Å for As and 1.2 Å for Ta", "note": "The lattice lengths are the unstrained crystal's, and the bare levels the strained film's.", "bare_work_function_eV": 4.9}, "fit": "2 cells of TaAs₂(10-1) on 2 of HfSiO₄(101), with [010] along [010], in 58.1 Å² and 168 atoms; the film is strained by +1.9% and −3.8% in the plane and +0.6% along its normal", "values": {"electron_barrier_eV": 4.62, "hole_barrier_eV": 2.67, "work_of_separation_J_per_m2": 0.68, "shortest_distance_across_A": 2.73, "interface_dipole_eV": 0.31}, "standard_errors": {}, "definitions": {"electron_barrier_eV": "The substrate's conduction edge less the Fermi level.", "hole_barrier_eV": "The Fermi level less the substrate's valence edge.", "work_of_separation_J_per_m2": "The energy to part the interface into two relaxed slabs, with the film still strained.", "shortest_distance_across_A": "The shortest distance between an atom of the substrate and one of the film.", "interface_dipole_eV": "How far joining raises the film's levels against the substrate's, from where a common vacuum level puts them."}, "search": ["the learned potential PET-MAD, with D3's dispersion, relaxed 32 placings, and has a work of separation of 0.80 J/m² for this one", "HfSiO₄ ends, before relaxing and in one cell of its face, in Hf, O₃ at 0.4 Å, SiO at 1.1 Å, SiO at 2.2 Å", "TaAs₂ ends, before relaxing and in one cell of its face, in As, As at 0.6 Å, Ta at 1.2 Å, Ta at 1.7 Å"], "other_endings": [], "bonding": "shortest distance across 2.73 Å (As–O, the film's atom first); contacts within 1.17 times their covalent radii and 0.7 Å of both atoms' shortest: As–Hf 3.4 per nm² at 2.85–2.92 Å", "structure": {"cell_A": [[-3.9, 5.271, 0.0], [-7.125, -5.271, 0.0], [0.0, 0.0, 50.4]], "symbols": "Hf O O O O Si Si O O O O Hf Hf O O O O Si Si O O O O Hf Hf O O O O Si Si O O O O Hf Hf O O O O Si Si O O O O Hf Hf O O O O Si Si O O O O Hf Hf O O O O Si Si O O O O Hf Hf O O O O Si Si O O O O Hf Hf O O O O Si Si O O O O Hf Hf O O O O Si Si O O O O Hf Hf O O O O Si Si O O O O Hf As As Ta Ta As As As As Ta Ta As As As As Ta Ta As As As As Ta Ta As As As As Ta Ta As As As As Ta Ta As As As As Ta Ta As As As As Ta Ta As As", "substrate_atoms": 120, "positions_from_the_learned_potential_A": [[-8.14, -1.94, 7.15], [-9.51, -0.5, 6.98], [-7.16, -3.67, 6.98], [-2.64, 2.13, 7.44], [-6.58, -0.79, 7.8], [-5.23, 0.2, 7.72], [-2.56, 2.19, 9.02], [-8.35, -2.1, 9.17], [-5.11, 0.3, 9.4], [-3.82, 2.77, 9.83], [-2.38, 0.81, 9.83], [-6.82, -0.97, 10.12], [-4.12, 1.03, 11.19], [-7.16, -2.73, 11.54], [-8.61, -0.78, 11.54], [-5.86, -0.26, 11.8], [-2.65, 2.11, 12.29], [-8.47, -2.19, 12.31], [-5.72, -0.15, 13.42], [-4.41, 0.81, 13.44], [-8.34, -2.09, 13.93], [-1.51, 0.39, 14.21], [-3.97, 3.71, 14.21], [-2.96, 1.89, 14.52], [-7.33, -1.35, 15.62], [-3.27, 0.15, 15.93], [-4.71, 2.1, 15.93], [-1.96, 2.63, 16.22], [-5.88, -0.27, 16.71], [-4.58, 0.69, 16.73], [-8.94, -2.54, 17.83], [-7.64, -1.57, 17.85], [-4.44, 0.8, 18.34], [-3.12, 3.28, 18.62], [-1.68, 1.33, 18.62], [-6.19, -0.5, 18.93], [-3.43, 1.54, 20.03], [-6.5, -2.24, 20.34], [-7.94, -0.29, 20.34], [-5.18, 0.24, 20.63], [-1.98, 2.61, 21.12], [-7.8, -1.69, 21.14], [-5.04, 0.35, 22.24], [-3.74, 1.31, 22.26], [-7.67, -1.6, 22.75], [-0.84, 0.89, 23.01], [-3.3, 4.2, 23.01], [-2.28, 2.39, 23.37], [-6.69, -0.87, 24.44], [-2.59, 0.65, 24.72], [-4.03, 2.61, 24.72], [-8.42, -2.15, 25.14], [-5.18, 0.24, 25.42], [-3.86, 1.22, 25.53], [-8.27, -2.04, 26.81], [-6.94, -1.05, 26.72], [-3.76, 1.29, 27.11], [-9.51, -1.36, 27.56], [-7.97, -3.43, 27.56], [-5.41, 0.07, 27.49], [-6.52, 3.33, 7.15], [-3.99, -0.5, 6.98], [-5.54, 1.6, 6.98], [-8.15, 2.13, 7.44], [-1.06, -0.79, 7.8], [-10.75, 0.2, 7.72], [-4.17, -3.08, 9.02], [-2.84, -2.1, 9.17], [-6.72, -4.97, 9.4], [-5.44, -2.5, 9.83], [-7.89, 0.81, 9.83], [-1.31, -0.97, 10.12], [-5.74, -4.24, 11.19], [-5.55, 2.54, 11.54], [-3.1, -0.78, 11.54], [-0.35, -0.26, 11.8], [-8.17, 2.11, 12.29], [-2.96, -2.19, 12.31], [-4.11, 5.12, 13.42], [-6.03, -4.46, 13.44], [-2.82, -2.09, 13.93], [-7.02, 0.39, 14.21], [-5.58, -1.56, 14.21], [-4.58, -3.38, 14.52], [-1.82, -1.35, 15.62], [-8.78, 0.15, 15.93], [-6.33, -3.17, 15.93], [-3.57, -2.64, 16.22], [-4.27, 5.0, 16.71], [-6.19, -4.58, 16.73], [-3.43, -2.54, 17.83], [-2.13, -1.57, 17.85], [-6.05, -4.47, 18.34], [-4.74, -1.99, 18.62], [-7.19, 1.33, 18.62], [-0.68, -0.5, 18.93], [-5.04, -3.73, 20.03], [-4.88, 3.03, 20.34], [-2.43, -0.29, 20.34], [-6.8, -5.03, 20.63], [-7.49, 2.61, 21.12], [-2.29, -1.69, 21.14], [-6.66, -4.92, 22.24], [-5.35, -3.96, 22.26], [-2.17, -1.6, 22.76], [-6.35, 0.89, 23.02], [-4.91, -1.07, 23.01], [-3.89, -2.88, 23.36], [-1.18, -0.87, 24.44], [-8.09, 0.65, 24.73], [-5.64, -2.66, 24.73], [-2.93, -2.17, 25.16], [-10.68, 0.25, 25.39], [-9.36, 1.23, 25.54], [-2.75, -2.03, 26.8], [-1.42, -1.05, 26.64], [-9.27, 1.29, 27.12], [-3.96, -1.33, 27.61], [-6.32, 1.88, 27.61], [-10.91, 0.09, 27.45], [-2.82, -0.04, 43.42], [-6.95, -3.09, 42.93], [-0.41, -0.29, 42.22], [-2.78, -2.05, 41.66], [-5.44, -1.98, 41.34], [-2.37, 0.29, 40.47], [-6.54, -4.83, 39.86], [-3.49, -2.58, 39.17], [-6.09, -2.46, 38.68], [-3.34, 3.65, 38.08], [-2.04, -1.5, 37.55], [-6.11, -4.52, 36.89], [-5.11, -1.73, 36.2], [-2.05, 0.52, 35.54], [-2.7, -1.99, 35.01], [-5.12, -3.78, 34.41], [-7.71, -3.66, 33.94], [-4.66, -1.4, 33.22], [-1.73, -1.27, 32.63], [-5.75, -4.25, 31.76], [-1.29, 1.1, 31.47], [-5.65, 1.99, 30.84], [-4.27, -3.16, 30.15], [-1.2, -0.88, 29.73], [-4.77, 2.6, 43.42], [-8.9, -0.46, 42.93], [-2.36, 2.35, 42.22], [-4.73, 0.58, 41.66], [-7.39, 0.65, 41.34], [-4.32, 2.93, 40.47], [-8.49, -2.19, 39.86], [-5.44, 0.06, 39.17], [-8.04, 0.18, 38.68], [-1.39, 1.02, 38.08], [-3.99, 1.14, 37.55], [-8.06, -1.88, 36.89], [-7.06, 0.91, 36.2], [-4.0, 3.16, 35.54], [-4.65, 0.64, 35.01], [-7.07, -1.14, 34.4], [-9.67, -1.02, 33.94], [-6.61, 1.24, 33.22], [-3.68, 1.36, 32.59], [-7.72, -1.63, 31.76], [-3.23, 3.73, 31.47], [-3.66, -0.7, 30.84], [-6.18, -0.49, 30.19], [-3.21, 1.71, 29.78]], "relaxed_positions_A": [[-8.14, -1.94, 7.15], [-9.51, -0.5, 6.98], [-7.16, -3.67, 6.98], [-2.64, 2.13, 7.44], [-6.58, -0.79, 7.8], [-5.23, 0.2, 7.72], [-2.56, 2.19, 9.02], [-8.35, -2.1, 9.17], [-5.11, 0.3, 9.4], [-3.82, 2.77, 9.83], [-2.38, 0.81, 9.83], [-6.82, -0.97, 10.12], [-4.12, 1.03, 11.19], [-7.16, -2.73, 11.54], [-8.61, -0.78, 11.54], [-5.86, -0.26, 11.8], [-2.65, 2.11, 12.29], [-8.47, -2.19, 12.31], [-5.72, -0.15, 13.42], [-4.41, 0.81, 13.44], [-8.34, -2.09, 13.93], [-1.51, 0.39, 14.21], [-3.97, 3.71, 14.21], [-2.96, 1.89, 14.52], [-7.33, -1.35, 15.62], [-3.27, 0.15, 15.93], [-4.71, 2.1, 15.93], [-1.96, 2.63, 16.22], [-5.88, -0.27, 16.71], [-4.58, 0.69, 16.73], [-8.94, -2.54, 17.83], [-7.64, -1.57, 17.85], [-4.44, 0.8, 18.34], [-3.12, 3.28, 18.62], [-1.68, 1.33, 18.62], [-6.19, -0.5, 18.93], [-3.43, 1.54, 20.03], [-6.5, -2.24, 20.34], [-7.94, -0.29, 20.34], [-5.18, 0.24, 20.63], [-1.98, 2.61, 21.12], [-7.8, -1.69, 21.14], [-5.04, 0.35, 22.24], [-3.74, 1.31, 22.26], [-7.67, -1.6, 22.76], [-0.84, 0.89, 23.01], [-3.3, 4.2, 23.01], [-2.28, 2.39, 23.36], [-6.69, -0.87, 24.43], [-2.59, 0.64, 24.7], [-4.05, 2.6, 24.7], [-8.43, -2.16, 25.16], [-5.19, 0.24, 25.41], [-3.87, 1.22, 25.51], [-8.27, -2.04, 26.82], [-6.93, -1.05, 26.72], [-3.77, 1.29, 27.09], [-9.5, -1.34, 27.59], [-7.96, -3.42, 27.59], [-5.41, 0.08, 27.48], [-6.52, 3.33, 7.15], [-3.99, -0.5, 6.98], [-5.54, 1.6, 6.98], [-8.15, 2.13, 7.44], [-1.06, -0.79, 7.8], [-10.75, 0.2, 7.72], [-4.17, -3.08, 9.02], [-2.84, -2.1, 9.17], [-6.72, -4.97, 9.4], [-5.44, -2.5, 9.83], [-7.89, 0.81, 9.83], [-1.31, -0.97, 10.12], [-5.74, -4.24, 11.19], [-5.55, 2.54, 11.54], [-3.1, -0.78, 11.54], [-0.35, -0.26, 11.8], [-8.17, 2.11, 12.29], [-2.96, -2.19, 12.31], [-4.11, 5.12, 13.42], [-6.03, -4.46, 13.44], [-2.82, -2.09, 13.93], [-7.02, 0.39, 14.21], [-5.58, -1.56, 14.21], [-4.58, -3.38, 14.52], [-1.82, -1.35, 15.62], [-8.78, 0.15, 15.93], [-6.33, -3.17, 15.93], [-3.57, -2.64, 16.22], [-4.27, 5.0, 16.71], [-6.19, -4.58, 16.73], [-3.43, -2.54, 17.83], [-2.13, -1.57, 17.85], [-6.05, -4.47, 18.34], [-4.74, -1.99, 18.62], [-7.19, 1.33, 18.62], [-0.68, -0.5, 18.93], [-5.04, -3.73, 20.03], [-4.88, 3.03, 20.34], [-2.43, -0.29, 20.34], [-6.8, -5.03, 20.63], [-7.49, 2.61, 21.12], [-2.29, -1.69, 21.14], [-6.66, -4.92, 22.24], [-5.35, -3.96, 22.26], [-2.17, -1.6, 22.76], [-6.36, 0.89, 23.02], [-4.91, -1.07, 23.02], [-3.89, -2.88, 23.36], [-1.17, -0.87, 24.43], [-8.1, 0.65, 24.72], [-5.65, -2.66, 24.72], [-2.94, -2.18, 25.19], [-10.69, 0.25, 25.39], [-9.36, 1.23, 25.52], [-2.74, -2.02, 26.83], [-1.41, -1.04, 26.66], [-9.26, 1.3, 27.11], [-3.93, -1.3, 27.67], [-6.3, 1.89, 27.67], [-10.89, 0.1, 27.46], [-2.87, -0.08, 43.4], [-7.0, -3.13, 42.92], [-0.45, -0.33, 42.2], [-2.83, -2.09, 41.64], [-5.49, -2.02, 41.32], [-2.42, 0.26, 40.45], [-6.58, -4.87, 39.84], [-3.53, -2.61, 39.16], [-6.13, -2.49, 38.67], [-3.38, 3.62, 38.07], [-2.08, -1.54, 37.54], [-6.15, -4.55, 36.88], [-5.15, -1.77, 36.19], [-2.1, 0.49, 35.53], [-2.75, -2.03, 34.99], [-5.17, -3.82, 34.4], [-7.75, -3.7, 33.94], [-4.69, -1.43, 33.24], [-1.77, -1.3, 32.6], [-5.77, -4.27, 31.75], [-1.32, 1.09, 31.46], [-5.67, 1.95, 30.82], [-4.31, -3.18, 30.13], [-1.24, -0.91, 29.75], [-4.82, 2.56, 43.4], [-8.95, -0.5, 42.92], [-2.4, 2.31, 42.2], [-4.78, 0.55, 41.64], [-7.44, 0.62, 41.32], [-4.37, 2.89, 40.45], [-8.53, -2.23, 39.84], [-5.48, 0.02, 39.16], [-8.08, 0.14, 38.67], [-1.43, 0.98, 38.07], [-4.03, 1.1, 37.54], [-8.1, -1.92, 36.88], [-7.1, 0.87, 36.19], [-4.05, 3.12, 35.53], [-4.7, 0.61, 34.99], [-7.11, -1.18, 34.39], [-9.71, -1.05, 33.94], [-6.65, 1.21, 33.24], [-3.72, 1.33, 32.58], [-7.74, -1.65, 31.78], [-3.25, 3.7, 31.46], [-3.7, -0.72, 30.82], [-6.2, -0.51, 30.22], [-3.19, 1.72, 29.72]], "largest_force_eV_per_A": 0.079}, "notes_on_the_results": {"warnings": ["TaAs₂ has few states at its Fermi level, which its faces, strain or doping can therefore move, and it's calculated without spin–orbit coupling."]}, "run_times": ["structure search with the learned potential PET-MAD and D3 (168 atoms): 1,018 s on 16 vCPUs (AMD EPYC).", "r²SCAN+rVV10 potentials and edges of a bulk crystal in our DFT code (12 atoms): 7 s on 16 vCPUs (AMD EPYC).", "HSE06 band edges of a bulk crystal in our DFT code (12 atoms): 29 s on 16 vCPUs (Intel Xeon).", "r²SCAN+rVV10 relaxation of a slab in our DFT code, 3 runs (48 to 168 atoms): 78 to 782 s each on 16 vCPUs (Intel Xeon).", "r²SCAN+rVV10 single point of a slab in our DFT code, 2 runs (120 to 168 atoms): 250 to 683 s each on 60 vCPUs (Intel Xeon).", "r²SCAN+rVV10 single point of a slab in our DFT code (48 atoms): 246 s on 16 vCPUs (Intel Xeon)."]}